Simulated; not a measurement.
{"reaction": "Rh(MeCp)(chd) + F → Rh(cyclo[C(CH2)CHCHCHCH])(chd) + HF", "what": "Abstraction in the gas: F takes H from C.", "abbreviations": {"MeCp": "methylcyclopentadienyl, C6H7", "chd": "1,3-cyclohexadiene, C6H8"}, "about": "One reaction of two uncharged molecules in the gas. The first is a precursor for atomic layer or chemical vapour deposition, a fragment of one or the product of its earlier exchanges, and the other a co-reactant, etchant, by-product or radical that it may meet. Such reactions run where doses overlap, and are only analogues of those on a surface. The reaction was listed by rule, so the same pair may react faster in another way, and its molecules may never have been made. Each is taken as a monomer, though some, such as BH3 and many of Al's, dimerise. Formulas show which atoms are joined, and no multiple bonds.", "method": {"program": "PySCF 2.15.1, in Gaussian basis sets with density fitting. Elements beyond Kr have scalar-relativistic core potentials, and lighter ones no relativity.", "search": "The learned potential OrbMol-v2 searched each molecule's shapes, conformers and spins. It sought the path from random guesses with the bonds half made, and by drawing the free molecules together, and followed each saddle down on both sides. Isomers of one complex are taken to interconvert freely.", "structures": "The lowest few forms of each molecule and the lowest path's saddles were relaxed in ωB97X-D3(BJ), in def2-TZVP with def2-SVP on C and H. So were that path's intermediates, and the reactants' complex and the deepest one where the potential binds them by over 34 kJ/mol, in one whole spin. That functional also gave the harmonic vibrations (by finite differences), the dipoles, the Mayer bond orders and the Hirshfeld charges, whose free atoms are spherical, spin-restricted Hartree–Fock ones.", "energies": "Single points on those structures in def2-TZVPD, with no counterpoise correction. ωB97M-V is the main method, and each molecule has the spin that is lowest in it. Open shells are unrestricted, and so is a singlet saddle, pair's complex or molecule with a partly filled d shell, where ωB97X-D3(BJ) finds that lower. Those states were tested for stability only in that functional, from which the others start. The d⁰ molecules of Cr, Ru and Os were tested too, unless a doubt says otherwise, but are taken as open shells only where all four functionals prefer that by 8 kJ/mol or more, since exact exchange favours it. Other singlet molecules are restricted and untested. r²SCAN has no exact exchange, and usually puts barriers too low. Spin–orbit coupling is left out, but for the levels of free O, OH and halogen atoms, which are from separate first-order PBE0 runs in our DFT code.", "thermal_terms": "Ideal gases at 1 bar, of rigid rotors with unscaled harmonic vibrations, each in one conformer. The entropy of modes under about 100 cm⁻¹ is damped by Grimme's formula. All the methods share these terms.", "rates": "Transition-state theory from the free reactants over each saddle, with Eckart's tunnelling. That is in series with their meeting, as hard spheres 5 Å across, and with the products' parting, by detailed balance with such a meeting (or for a single product, with its falling apart at kT/h). They're forward rates, in the limit of high pressure, with any complex in a steady state. An error of 10 kJ/mol changes one eightfold at 300 °C. The shared entropies' error can be tenfold too, and isn't in the spread."}, "known_errors": ["Against measurements on small molecules, ωB97M-V missed three of our five marks. Its reaction enthalpies are off by 7 kJ/mol on average (8%) in 27 cases with no transition metal, which passed, and by 20 (24%) in 14 with one, which missed. Its 16 rates of abstraction are off threefold on average, which passed. Its 12 other rates are off twentyfold, and their changes between like cases by 106%, which missed. The worst are its only two of transition metals: Ti(NMe2)4 with NH3 is ten million times too slow, for no known reason, and Fe(CO)4 with H2, which changes spin, 20,000 times too fast. Its 20 activation energies are off by 7 kJ/mol (42%), which missed. In that order CCSD(T), which lacks that Ti case, is off by 6%, 16%, elevenfold, eightfold and 21%. Four more cases have no calculated rate. Nearly all the rates are of silanes and germanes, and none is of Mo, W, Ru, Rh or Ir, nor of an exchange between centres, a silylation, an addition to an oxo or a transfer of O.", "In 47 random cases with a rate, most of them small, a separate search from other random starts gave one over ten times higher in 1 (2%), by 300,000 times, and over ten times lower in 2.", "DFT refines only the potential's lowest saddle for a stage, unless that fails. "], "molecules": {"Rh(MeCp)(chd)": {"spin": "singlet", "reacting_bonds": ["C–H 1.10 Å, order 0.96"], "charges_e": ["Rh +0.33", "C -0.11"], "dipole_D": 0.48, "symmetry_number": 1}, "F": {"spin": "doublet", "dipole_D": 0.0, "symmetry_number": 1}, "Rh(cyclo[C(CH2)CHCHCHCH])(chd)": {"spin": "doublet", "charges_e": ["Rh +0.33"], "dipole_D": 0.51, "symmetry_number": 1}, "HF": {"spin": "singlet", "reacting_bonds": ["F–H 0.93 Å, order 0.97"], "charges_e": ["F -0.22"], "dipole_D": 1.9, "symmetry_number": 1}}, "reaction_enthalpy_at_298_K_kJ_mol": {"ωB97M-V": -176.5, "PW6B95-D3(BJ)": -185.4, "PBE0-D3(BJ)": -181.3, "r²SCAN-D4": -195.4, "range": "18.9 kJ/mol, 10% of their mean size", "signs": "agree"}, "of_which_zero_point_kJ_mol": -12.0, "reaction_entropy_at_298_K_J_mol_K": 17.3, "ωB97M-V_reaction_free_energy_at_1_bar_kJ_mol": {"100 °C": -183.0, "200 °C": -185.0, "300 °C": -187.0, "400 °C": -189.0}, "paths": [{"whole_spin": "doublet", "tries": 224, "path": "The lowest found. A lower one may exist.", "stages": [{"saddle_between": "the reactants' complex and the products' complex, by descents on the potential, whose saddle is like this one", "imaginary_mode_cm-1": "1356i", "enthalpy_over_the_free_reactants_at_298_K_kJ_mol": {"ωB97M-V": -151.0, "PW6B95-D3(BJ)": -162.1, "PBE0-D3(BJ)": -158.8, "r²SCAN-D4": -194.1, "range": "43.1 kJ/mol, 26% of their mean size", "signs": "agree"}, "of_which_zero_point_kJ_mol": -11.1, "entropy_at_298_K_J_mol_K": -142.3, "parting": ["C–H 1.37 Å, order 0.53"], "forming": ["F–H 1.17 Å, order 0.44"], "other_bonds_between_the_two": ["Rh–F 2.61 Å, order 0.20"], "charge_on_the_first_reactants_atoms_e": 0.3, "spin_on_them": 0.9, "structure_Å": "Rh 0.00 0.00 0.00; C 0.51 -3.03 1.43; H 0.81 -2.76 0.13; H -0.25 -3.82 1.43; H 1.45 -3.31 1.93; C 0.03 -1.71 1.69; C -1.28 -1.19 1.38; H -2.13 -1.79 1.06; C -1.34 0.19 1.76; H -2.23 0.82 1.75; C -0.03 0.59 2.14; H 0.28 1.58 2.47; C 0.83 -0.55 1.99; H 1.90 -0.57 2.23; C -0.80 1.36 -1.39; H -1.68 1.94 -1.08; C 0.52 1.77 -1.00; H 0.67 2.67 -0.40; C 1.55 0.84 -1.26; H 2.52 1.03 -0.79; C 1.57 0.02 -2.54; H 2.05 0.63 -3.32; H 2.20 -0.86 -2.37; C 0.16 -0.42 -2.95; H -0.10 -0.03 -3.95; H 0.11 -1.51 -3.00; C -0.89 0.08 -1.97; H -1.90 -0.35 -2.09; F 0.96 -2.25 -0.91"}], "lowest_complexes_found": [{"what": "the reactants' complex", "enthalpy_over_the_free_reactants_at_298_K_kJ_mol": {"signs": "agree"}, "entropy_at_298_K_J_mol_K": -126.0, "parting": ["C–H 1.10 Å, order 0.95"], "forming": ["F–H 2.56 Å, order 0.00"], "other_bonds_between_the_two": ["Rh–F 2.12 Å, order 0.52"], "charge_on_the_first_reactants_atoms_e": 0.41, "spin_on_them": 0.88}]}], "rates": {"°C": [100, 200, 300, 400], "log10_rate_constant_cm3_per_molecule_and_s": {"ωB97M-V": [-9.3, -9.2, -9.2, -9.2], "PW6B95-D3(BJ)": [-9.3, -9.2, -9.2, -9.2], "PBE0-D3(BJ)": [-9.3, -9.2, -9.2, -9.2], "r²SCAN-D4": [-9.3, -9.2, -9.2, -9.2], "range": [0.0, 0.0, 0.0, 0.0]}, "ωB97M-V_log10_chance_per_collision": [0.0, 0.0, 0.0, 0.0], "ωB97M-V_limited_at_300_°C_by": "the reactants' meeting, so this is only a ceiling, and the need to line up can make the real rate far lower", "ωB97M-V_tunnelling_factor_at_the_highest_saddle": [1.0, 1.0, 1.0, 1.0]}, "doubts": ["Some of these results are doubtful; see the notes after them."], "notes_on_the_results": {"doubts": ["Its highest saddle lies below the free reactants in electronic energy, where transition-state theory overstates the rate. No barrier was sought on the way into the complex before it."]}, "run_times": ["search over shapes, conformers and spins, with the learned potential OrbMol-v2, 2 runs (27 to 28 atoms): 133 to 198 s each on 16 vCPUs (AMD EPYC).", "ωB97X-D3(BJ) relaxations and vibrations, and single points in four functionals, in PySCF, 2 runs (27 to 28 atoms): 5,480 to 8,157 s each on 8 vCPUs (AMD EPYC, Intel Xeon).", "ωB97X-D3(BJ) relaxations and vibrations, and single points in four functionals, in PySCF, 2 runs (1 to 2 atoms): 7 to 10 s each on 4 vCPUs (AMD EPYC, Intel Xeon).", "search over shapes, conformers and spins, with the learned potential OrbMol-v2 (2 atoms): 12 s on 4 vCPUs (AMD EPYC).", "search for a reaction's path, with the learned potential OrbMol-v2, 2 runs (29 atoms): 1,604 to 2,359 s each on 16 vCPUs (AMD EPYC, Intel Xeon).", "ωB97X-D3(BJ) saddle search and vibrations, and single points in four functionals, in PySCF (29 atoms): 4,682 s on 16 vCPUs (AMD EPYC).", "ωB97X-D3(BJ) relaxation of a complex, its vibrations, and single points in four functionals, in PySCF (29 atoms): 5,116 s on 16 vCPUs (Intel Xeon)."]}